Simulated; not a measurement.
{"film": "amorphous In₂O₃", "defect": "one added Cl", "method": "Plane-wave PAW DFT in our DFT code, at the one k-point (¼, ¼, ¼) and at the film's own fixed lattice. r²SCAN found the structures, with the middle of a smooth cutoff at 330 eV in the searches and then at 540 eV. HSE06, DD-PBE0 and HISS are single points at those structures, at 510 eV. DD-PBE0 has 1/ε∞ = 0.243 of exact exchange, by the film's calculated ε∞, and HISS is a double range-separated hybrid. An even number of electrons was relaxed without spin, and then tested for a lower magnetic state in r²SCAN, but not in the hybrids. \"HSE06, relaxed\" is no single point, but has each structure converged again in HSE06. At each charge DFT relaxed starting structures about the site. Where a first round of those gave a form of the wanted sort, with an even number of electrons, a learned potential proposed more. The lowest form of that sort was taken, which needn't be the lowest in the cell. Where hops were searched, it then settled, step by step, into any lower minimum that it reaches with its charge kept, either over less than 0.2 eV or, if that minimum is no hop away, by a way no higher than its lowest hop. The film wasn't annealed about it. Only the ion Cl⁻ was searched, between the film's atoms or in the place of an O that it pushes out. The first starts lay within about 3.5 Å of the chosen O, and were followed wherever they relaxed to. A hop moves the defect by over 1.5 Å, or changes which anions are bonded to each other. It keeps its charge all the way, and in r²SCAN has a barrier back of at least 0.15 eV. Ways on which the charge leaves for a band weren't aimed at, and don't count. A move of under 2.5 Å counts only if the ion both loses a metal and gains one. Changing places with an O was hardly searched. A hop may only cross the void that it's in, and leaving that can take several times as much, so the lowest doesn't show how mobile it is. A hop's barrier is r²SCAN's highest saddle over the start, with no zero-point energy or correction for images. Where it has several, those within 0.1 eV of that one were tested too, and some lower ones, as where its prefactor is large. Its rate adds the waiting time over any of them that lengthens the wait by a quarter or more in some method. An untested one may still be the slowest. A rate is along that one way, and counts no time in any minimum but the start. A hop's end may fall further. A single hop may be undone, so these aren't the activation energies of diffusion. Rates are from harmonic transition-state theory with quantum modes and no thermal expansion, times Skodje and Truhlar's tunnelling factor for a parabolic barrier. A prefactor is one saddle's rate divided by exp(−barrier/kT), so it includes the zero-point energy, which the barrier leaves out. Every method's rate has r²SCAN's prefactor, in which any other mode within 15 cm⁻¹ of zero counts as 15. A hop is a site's lowest of its sort in r²SCAN, even where the defect would sooner ionise. A site has no value where none of that sort was converged, and may have none where its search suggests a lower one, so those that have one needn't be typical. Nor has it one in a method in which the hop is shallow, with a filled level at its start or a counted saddle over the conduction edge or within 0.3 eV of it. Of a site's hops that end with the same sort of bonds among anions, only the lowest counts, and none does where a lower way was left unjoined. Two sites that lead to one form and hop count once. Each quantity is over the sites that have it in all the methods shown, if there are at least four, and a method that lacks over a fifth of its sites isn't shown. Any groups are by the metals about the defect's anion at the start.", "film's_making": "The film is modelled by 7 cubic, periodic and stoichiometric cells of 180 atoms, with no surface and no hydrogen of their own. A learned potential cooled each from a melt, at 30 K/ps from 1,900 to 700 K, at no pressure. Most compositions were cooled more slowly, but those like this one then tend to crystallise. 5 more of this film's cells were dropped for beginning to crystallise. r²SCAN relaxed the cells to zero pressure, though a cube keeps a shear stress of about 1 GPa, and aged them: it put a vacancy (neutral, and +2) or a proton at each O, or a hydride beside each metal atom, relaxed, undid that and relaxed again, and kept any form that was over 0.04 eV lower with no O–O or metal–metal bond. A wider search can still find lower ones. A sputtered or ALD film isn't made so, and its structure may differ.", "known_errors": {"hops": "At 14 sites of seven such defects in two compositions, r²SCAN's search was repeated with about twice the starts and paths. Two, of F and Cl in an O's place, found lower starts and hadn't ended. Of the others' 14 lowest barriers, eight stayed within 0.05 eV, and six fell, by 3 to 23%, so a lower hop is often missed. Converged again in cells four times as large, in r²SCAN at the lower cutoff, 13 barriers moved by 0.06 eV (root mean square; 4% of their mean), and one of them by about 20%. Another, which moves 26 atoms, didn't converge there. At the same structures, 94 r²SCAN barriers, none of them O₂'s, differed in VASP by 0.05 eV (root mean square; 4% of their mean), and the oxide ion's by 9%. Against the RPA at the same structures, 131 barriers of F, Cl, N₂ and the oxide ion differed by 8% in r²SCAN, 4% in HSE06, 5% in DD-PBE0 and 14% in HISS (root mean squares, over their mean of 1.3 eV). These defects' prefactors weren't tested, and nor was the harmonic approximation."}, "lab_check": {"hops": "We know of no measured barrier or rate that is surely this defect's, so these values are unchecked."}, "density_g/cm³": 6.77, "sites": "7 in 7 cells, each an O that was chosen at random, apart from its cell's others", "of_which_are_in_a_lower_form_of_their_cell,_to_which_the_defect_led,_and_needn't_be_typical": 1, "sites_at_which_a_hop_was_found,_by_charge": {"−1": 7}, "the barrier of the lowest hop found at charge −1 (Cl moves to another place), in eV": {"sites": 7, "mean": {"r²SCAN": 1.64, "HSE06": 1.63, "DD-PBE0": 1.63, "HISS": 1.69, "HSE06, relaxed": 1.62}, "standard_deviation": {"r²SCAN": 0.47, "HSE06": 0.3, "DD-PBE0": 0.31, "HISS": 0.25, "HSE06, relaxed": 0.31}, "least": {"r²SCAN": 1.0, "HSE06": 1.11, "DD-PBE0": 1.11, "HISS": 1.18, "HSE06, relaxed": 1.13}, "most": {"r²SCAN": 2.35, "HSE06": 2.06, "DD-PBE0": 2.08, "HISS": 1.93, "HSE06, relaxed": 2.09}}, "log10 of the rate per second of the lowest hop found at charge −1 (Cl moves to another place), at 100 °C": {"sites": 7, "mean": {"r²SCAN": -9.4, "HSE06": -9.3, "DD-PBE0": -9.4, "HISS": -10.1, "HSE06, relaxed": -9.2}, "standard_deviation": {"r²SCAN": 7.8, "HSE06": 5.5, "DD-PBE0": 5.6, "HISS": 4.3, "HSE06, relaxed": 5.7}}, "log10 of the rate per second of the lowest hop found at charge −1 (Cl moves to another place), at 250 °C": {"sites": 7, "mean": {"r²SCAN": -3.1, "HSE06": -3.0, "DD-PBE0": -3.0, "HISS": -3.5, "HSE06, relaxed": -2.9}, "standard_deviation": {"r²SCAN": 5.9, "HSE06": 4.3, "DD-PBE0": 4.4, "HISS": 3.3, "HSE06, relaxed": 4.4}}, "log10 of the rate per second of the lowest hop found at charge −1 (Cl moves to another place), at 400 °C": {"sites": 7, "mean": {"r²SCAN": 0.5, "HSE06": 0.5, "DD-PBE0": 0.5, "HISS": 0.1, "HSE06, relaxed": 0.6}, "standard_deviation": {"r²SCAN": 4.9, "HSE06": 3.6, "DD-PBE0": 3.7, "HISS": 2.9, "HSE06, relaxed": 3.7}}}